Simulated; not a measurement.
{"material": "Fm-3m La(111) on Pmn2₁ Cu₂CdGeS₄(010)", "family": "metals on semiconductors and insulators", "design": {"substrate": "Cu2CdGeS4", "film": "La Fm-3m", "fit": 1}, "method": "One abrupt interface between two stoichiometric slabs in vacuum, at 0 K, with the film strained to the substrate. Indices are on the axes of each space group's standard setting. Each crystal was relaxed beforehand in r²SCAN+rVV10 in VASP. The learned potential PET-MAD ranked its faces and endings, and with D3 chose the arrangement, and but for magnetic metals and some other magnets set the film's thinning and inner displacements and each slab's far face, which DFT holds as they are. r²SCAN+rVV10 in our DFT code (PAW, 480 eV, dipole correction) relaxed up to 6 Å on each side of the interface, and the same atoms of each slab alone, for up to three pairs of endings. The values are those of the pair with the highest work of separation less the cost of its two cuts, which is the potential's less what the bare slabs gain in DFT. Band edges are those of the unstrained bulk crystals in HSE06, plus any spin–orbit shift from r²SCAN in VASP, lined up by the atoms' potentials in each slab's middle, and followed to the interface along any field there.", "check_against_measurements": {"summary": "The barriers were compared with published measurements on 249 pairs, whatever face was measured and with a pair's two barriers related by its measured gap, and were 0.45 eV off for electrons and 0.53 for holes (root mean square), with the largest misses on wide gaps. Their differences between two substrates under one metal beat predicting none, though for electrons only narrowly without the gaps of over 5 eV, but those between two metals on one substrate didn't: they were 0.44 eV off against 0.38, though 70% of those measured at 0.2 eV or more had the right sign. The works were compared with those of 62 pairs, mostly from liquid drops on ceramics or glass and then raised by 28% (the median by which the solid metals' calculated surface energies exceed their liquids' measured surface tensions), and were 0.76 J/m² too high on average, most of all on nitrides, SiC and diamond, and their differences were worse than predicting none (1.04 against 0.54 J/m²). The dipole is unchecked. Where two metals' barriers were calculated to differ by 0.65 eV or more, the measured difference was typically a third of that, so a ranking of metals is the calculation's, and may not hold in real contacts. The 25 electron barriers that were calculated at 0.6 eV or less, with 1.5 eV or more for holes, were 0.5 eV too low on average. About a fifth of the library was added after this comparison: most of its magnets, ordered alloys and semimetals, every crystal of over 24 atoms, and those with Pr, Nd or a noble gas. Eleven electron barriers with those metals, seven of them Cr's, were then 0.77 eV off, or 0.43 without Cr on BN, which was 2.2 eV too low. Three more were stopped unfinished.", "properties": {"electron barrier": {"bar": "missed, with an error in a change of substrate of 0.63 eV, against a bar of 0.40 and 1.31 for predicting no change", "least_change_taken_as_resolved": "0.65 eV"}, "hole barrier": {"bar": "missed, with an error in a change of substrate of 0.80 eV, against a bar of 0.40 and 1.71 for predicting no change", "least_change_taken_as_resolved": "0.8 eV"}}, "failed": {"a barrier's change between two metals on one substrate": "an error of 0.44 eV, against a bar of 0.40 and 0.38 for predicting no change", "work of separation": "an error in a change of 1.04 J/m², against a bar of 0.45 and 0.54 for predicting no change"}}, "known_limit": "Against measurements of liquid metals on crystals with a gap, this method's works of separation did worse than predicting no change. They are those of ideal, clean faces, and can be many times the measured ones, above all on diamond, SiC and nitrides.", "warnings": ["Nothing tests how far the two crystals would react in time, or whether this interface could be grown. Other faces, endings or oxygen contents can give very different values."], "caution": "Some of these results are doubtful; see the notes after them.", "substrate": {"formula": "Cu2CdGeS4", "space_group": "Pmn2_1", "lattice_lengths_A": [7.665, 6.509, 6.278], "face": "(010)", "cells_in_the_ending": 1, "outer_planes_before_relaxing": "Cu₂S₂, GeS at 1.0 Å, CdS at 1.2 Å", "on_the_relaxed_bare_face": "each element's outermost atom lies at a depth of 0.0 Å for S, 0.7 Å for Cu, 1.1 Å for Ge and 1.3 Å for Cd", "hse06_gap_eV": 1.7, "r2scan_rvv10_gap_without_spin_orbit_coupling_eV": 0.82, "spin_orbit_coupling_included": true, "bare_ionisation_energy_eV": 5.86, "bare_electron_affinity_eV": 4.16}, "film": {"formula": "La", "space_group": "Fm-3m", "lattice_lengths_A": [5.255, 5.255, 5.255], "face": "(111)", "cells_in_the_ending": 1, "outer_planes_before_relaxing": "La, La at 3.0 Å", "note": "The lattice lengths are the unstrained crystal's, and the bare levels the strained film's.", "bare_work_function_eV": 3.38}, "fit": "4 cells of La(111) on 1 of Cu₂CdGeS₄(010), with [1-21] along [001], in 48.1 Å² and 80 atoms; the film is strained by +3.1% and −2.5% in the plane and −0.1% along its normal", "values": {"electron_barrier_eV": 0.42, "hole_barrier_eV": 1.27, "work_of_separation_J_per_m2": 2.88, "shortest_distance_across_A": 2.73, "interface_dipole_eV": -1.21}, "standard_errors": {}, "definitions": {"electron_barrier_eV": "The substrate's conduction edge less the Fermi level.", "hole_barrier_eV": "The Fermi level less the substrate's valence edge.", "work_of_separation_J_per_m2": "The energy to part the interface into two relaxed slabs, with the film still strained.", "shortest_distance_across_A": "The shortest distance between an atom of the substrate and one of the film.", "interface_dipole_eV": "How far joining raises the film's levels against the substrate's, from where a common vacuum level puts them."}, "search": ["the learned potential PET-MAD, with D3's dispersion, relaxed 32 placings, and has a work of separation of 2.21 J/m² for this one", "Cu₂CdGeS₄ ends, before relaxing and in one cell of its face, in Cu₂S₂, GeS at 1.0 Å, CdS at 1.2 Å"], "other_endings": [], "bonding": "shortest distance across 2.73 Å (La–S, the film's atom first); contacts within 1.17 times their covalent radii and 0.7 Å of both atoms' shortest: La–S 31.2 per nm² at 2.73–3.43 Å, La–Cu 12.5 per nm² at 2.85–3.41 Å, La–Ge 6.2 per nm² at 3.04–3.45 Å, La–Cd 2.1 per nm² at 3.34 Å", "structure": {"cell_A": [[6.278, 0.0, 0.0], [0.0, 7.665, 0.0], [0.0, 0.0, 48.0]], "symbols": "S S Cu Cu S Ge Cd S S Cd Ge S Cu Cu S S S S Cu Cu S Ge Cd S S Cd Ge S Cu Cu S S S S Cu Cu S Ge Cd S S Cd Ge S Cu Cu S S S S Cu Cu S Ge Cd S S Cd Ge S Cu Cu S S La La La La La La La La La La La La La La La La", "substrate_atoms": 64, "positions_from_the_learned_potential_A": [[0.84, 1.77, 6.52], [0.84, 5.9, 6.52], [2.91, 1.89, 7.26], [2.91, 5.77, 7.27], [4.07, 7.66, 7.38], [0.05, 7.66, 7.6], [0.11, 3.83, 7.78], [3.81, 3.83, 7.87], [0.63, 0.0, 9.8], [3.18, 7.66, 9.81], [3.17, 3.83, 10.03], [0.94, 3.83, 10.19], [0.03, 1.89, 10.94], [0.03, 5.79, 10.94], [4.03, 2.06, 11.08], [4.03, 5.6, 11.08], [0.89, 1.77, 13.07], [0.89, 5.9, 13.07], [3.16, 1.92, 13.21], [3.16, 5.74, 13.21], [4.1, 0.0, 13.99], [0.06, 0.0, 14.16], [0.05, 3.83, 14.3], [3.78, 3.83, 14.32], [0.65, 0.0, 16.33], [3.19, 0.0, 16.35], [3.2, 3.83, 16.49], [0.96, 3.83, 16.67], [0.02, 1.91, 17.45], [0.02, 5.76, 17.45], [4.03, 2.06, 17.58], [4.03, 5.6, 17.58], [0.89, 1.77, 19.58], [0.89, 5.9, 19.58], [3.16, 1.92, 19.72], [3.16, 5.74, 19.72], [4.1, 0.0, 20.5], [0.06, 0.0, 20.67], [0.05, 3.83, 20.81], [3.78, 3.83, 20.83], [0.65, 0.0, 22.84], [3.19, 0.0, 22.86], [3.2, 3.83, 23.0], [0.96, 3.83, 23.18], [0.02, 1.91, 23.96], [0.02, 5.76, 23.96], [4.03, 2.06, 24.09], [4.03, 5.6, 24.09], [0.86, 1.87, 26.07], [0.91, 5.93, 26.09], [3.14, 1.82, 26.19], [3.2, 5.85, 26.21], [4.11, 0.01, 27.23], [0.05, 0.07, 27.07], [6.1, 3.94, 27.24], [3.58, 3.82, 27.25], [0.97, 0.25, 29.17], [4.41, 6.58, 29.68], [3.17, 4.1, 29.47], [0.75, 4.17, 29.74], [5.99, 2.19, 29.48], [0.47, 6.28, 30.9], [4.6, 1.45, 31.1], [2.66, 6.43, 31.86], [2.75, 3.55, 41.48], [1.65, 5.47, 38.72], [2.61, 3.19, 35.56], [4.69, 4.2, 32.01], [2.75, 7.38, 41.48], [1.65, 1.64, 38.72], [2.23, 7.55, 35.96], [4.66, 7.62, 33.53], [5.89, 5.46, 41.48], [4.79, 7.39, 38.72], [5.27, 5.34, 35.93], [1.21, 5.29, 33.85], [5.89, 1.63, 41.48], [4.79, 3.56, 38.72], [5.81, 1.95, 35.61], [1.58, 1.44, 31.67]], "relaxed_positions_A": [[0.84, 1.77, 6.52], [0.84, 5.9, 6.52], [2.91, 1.89, 7.26], [2.91, 5.77, 7.27], [4.07, 7.66, 7.38], [0.05, 7.66, 7.6], [0.11, 3.83, 7.78], [3.81, 3.83, 7.87], [0.63, 0.0, 9.8], [3.18, 7.66, 9.81], [3.17, 3.83, 10.03], [0.94, 3.83, 10.19], [0.03, 1.89, 10.94], [0.03, 5.79, 10.94], [4.03, 2.06, 11.08], [4.03, 5.6, 11.08], [0.89, 1.77, 13.07], [0.89, 5.9, 13.07], [3.16, 1.92, 13.21], [3.16, 5.74, 13.21], [4.1, 0.0, 13.99], [0.06, 0.0, 14.16], [0.05, 3.83, 14.3], [3.78, 3.83, 14.32], [0.65, 0.0, 16.33], [3.19, 0.0, 16.35], [3.2, 3.83, 16.49], [0.96, 3.83, 16.67], [0.02, 1.91, 17.45], [0.02, 5.76, 17.45], [4.03, 2.06, 17.58], [4.03, 5.6, 17.58], [0.89, 1.77, 19.58], [0.89, 5.9, 19.58], [3.16, 1.92, 19.72], [3.16, 5.74, 19.72], [4.1, 0.0, 20.5], [0.06, 0.0, 20.67], [0.05, 3.83, 20.81], [3.78, 3.83, 20.83], [0.65, 0.0, 22.84], [3.19, 0.0, 22.86], [3.2, 3.83, 23.0], [0.96, 3.83, 23.18], [0.02, 1.91, 23.96], [0.02, 5.76, 23.96], [4.03, 2.06, 24.09], [4.03, 5.6, 24.09], [0.91, 1.81, 26.04], [0.9, 5.88, 26.06], [3.21, 1.85, 26.27], [3.2, 5.85, 26.23], [4.09, -0.02, 27.34], [0.02, 0.02, 27.05], [6.23, 3.86, 27.27], [3.7, 3.87, 27.31], [1.01, 0.07, 29.05], [4.12, 6.4, 29.93], [3.31, 3.67, 29.58], [0.89, 4.02, 29.81], [6.09, 2.05, 29.51], [0.4, 6.33, 30.74], [5.01, 1.34, 31.33], [2.4, 7.86, 33.85], [3.3, 2.81, 41.64], [2.2, 4.73, 38.88], [1.33, 2.6, 35.29], [5.39, 3.91, 32.29], [3.3, 6.64, 41.64], [2.2, 0.9, 38.88], [1.48, 6.46, 36.16], [5.53, 7.33, 33.43], [6.44, 4.73, 41.64], [5.34, 6.65, 38.88], [4.44, 4.71, 36.0], [2.34, 5.22, 32.51], [6.44, 0.89, 41.64], [5.34, 2.82, 38.88], [4.38, 1.19, 35.96], [2.17, 1.43, 31.3]], "largest_force_eV_per_A": 0.09}, "notes_on_the_results": {"warnings": ["The joined cell has rearranged, moving an atom of S in Cu₂CdGeS₄ by 4.3 Å and an atom of La in La by 2.2 Å, and another search could end elsewhere.", "The crystals have begun to react or mix, and the values include that. These atoms have lost at least half of their shortest bonds to their own crystal, and are bonded to the other: 1 Cd of Cu₂CdGeS₄ (from S to La), 1 Ge of Cu₂CdGeS₄ (from S to La), 1 S of Cu₂CdGeS₄ (from Cd to La) and 1 S of Cu₂CdGeS₄ (from Ge to La).", "In the joined cell, through much of the slab of La, some distances between neighbours have changed by about 0.4 Å beyond any strain, so it may no longer have the structure that is named.", "Relaxation hadn't settled in the joined cell (0.09 eV/Å)."]}, "run_times": ["structure search with the learned potential PET-MAD and D3 (80 atoms): 253 s on 16 vCPUs (AMD EPYC).", "r²SCAN+rVV10 potentials and edges of a bulk crystal in our DFT code (16 atoms): 12 s on 16 vCPUs (AMD EPYC).", "HSE06 band edges of a bulk crystal in our DFT code (16 atoms): 14 s on 16 vCPUs (AMD EPYC).", "r²SCAN+rVV10 relaxation of a slab in our DFT code, 5 runs (16 to 80 atoms): 285 to 4,250 s each on 16 vCPUs (Intel Xeon).", "r²SCAN+rVV10 single point of a slab in our DFT code, 2 runs (16 to 80 atoms): 100 to 1,126 s each on 16 vCPUs (Intel Xeon).", "r²SCAN+rVV10 relaxation of a slab in our DFT code (64 atoms): 69 s on 16 vCPUs (AMD EPYC).", "r²SCAN+rVV10 single point of a slab in our DFT code (64 atoms): 104 s on 16 vCPUs (Intel Xeon)."]}